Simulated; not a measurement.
{"formula": "Mg2PtCu3", "space_group": "R-3m", "property": "Bader charges", "method": {"name": "r²SCAN, with Bader's analysis of the density", "program": "our DFT code", "known_error": "In our tests on over 100 crystals, our DFT code's and VASP's mean charges of an element differed by 0.01 e in the median, and by about 0.3 e at most, in perchlorates, where our DFT code's match a calculation with all the electrons."}, "notes": ["A Bader charge is not an oxidation state: in a salt it's usually smaller, and in an alloy it also counts how the atoms share the space.", "Our own script averages the atoms' charges, and gives any maximum of the density on a bond between two like atoms of a non-metal or metalloid to those atoms.", "Electrons between the atoms, as in an electride, count as an atom's unless the density has a maximum there.", "The values leave out spin–orbit coupling."], "structure": {"cell": {"a": 4.854, "c": 12.926}, "sites": [["Mg", "6c", 0, 0, 0.3736], ["Pt", "3a", 0, 0, 0], ["Cu", "9d", 0.5, 0, 0.5]], "relaxed_in": "r²SCAN", "starting_structure": "a guess, made by putting other elements into another crystal's structure, and relaxing or resizing it with learned potentials"}, "values": {"mean_charges_e": {"Mg": 1.58, "Pt": -2.03, "Cu": -0.38}, "mean_basin_volumes_Å3": {"Mg": 6.1, "Pt": 28.3, "Cu": 15.8}}, "ground_state": {"method": "r²SCAN", "program": "our DFT code", "energy_above_hull_meV_per_atom": 0, "magnetic_order": "none"}, "run_times": {"this_property": ["Our DFT code, r²SCAN single point with Bader charges (6 atoms, 1,024 k-points): 16 s on 4 vCPUs (AMD EPYC)."]}}